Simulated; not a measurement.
{"step": "Hf–O + H₂ → Hf–H + H–O", "site": "one of the stack's own Hf–O bonds", "place": "1.7 Å into the amorphous HfO₂ from interface 2, monolayer WSe₂ over amorphous HfO₂", "stack": "amorphous HfO₂ on monolayer WSe₂", "model": "The clean cell has 210 atoms and is 13.2 × 11.4 Å in the plane. It repeats 6 Å of monolayer WSe₂ and 14 Å of amorphous HfO₂, with no vacuum. The periodic stack alternates unstrained monolayer WSe₂ with amorphous HfO₂, whose outermost O atoms are 12 Å apart, across van der Waals gaps. Two Se atoms have weak bonds, of 3.2 and 3.3 Å, to exposed Hf. The oxide's faces have 2.7 hydroxyl groups per nm². The oxide was melted and quenched alone, between flat walls, on the learned potential NEP89, and then annealed on the learned potential PET-MAD, while a restraint kept the film from polarising along the normal. This one was chosen from 8 that r²SCAN+rVV10 relaxed, by their energies, gaps, built-in fields and odd coordinations. r²SCAN+rVV10 aged it by keeping whichever of 126 local disturbances lowered it, and relaxed its atoms and its period. It is one model of many possible local structures.", "method": "Plane-wave PAW DFT, with waves that fade out about a cutoff of 510 eV and end at 561, the one k-point (¼, ¼, ¼) and 0.01 eV of Gaussian smearing. A model of springs sketched routes for this step, with its possible partners and the sides from which they meet. PET-MAD and another learned potential followed those, and proposed 2 routes. The meta-GGA r²SCAN took a single point at each one's top, and relaxed the ends of each, with all atoms free in a fixed lattice. In this stack r²SCAN has rVV10 and HSE06 has D3(BJ), and the others have no dispersion.", "no_result": "No barrier could be calculated, as no route that was tried had both two stable ends and a converged band.", "each_route_in_r²SCAN": ["Its end relaxed to the start's bonds, or most of the way.", "Its end relaxed to the start's bonds, or most of the way."], "what_one_route's_ends_relaxed_to_in_r²SCAN": {"start": [{"atom": "H211", "bonds_angstrom": {"H212": 0.748}}, {"atom": "H212", "bonds_angstrom": {"H211": 0.748}}, {"atom": "Hf83", "bonds_angstrom": {"O115": 1.992, "O160": 2.092, "O184": 2.098, "O135": 2.105, "O102": 2.145, "O114": 2.273}}, {"atom": "O114", "bonds_angstrom": {"Hf54": 2.026, "Hf78": 2.05, "Hf83": 2.273}, "bond_angles_degrees": [95.3, 112.4, 116.3]}], "end": [{"atom": "H211", "bonds_angstrom": {"H212": 0.748}}, {"atom": "H212", "bonds_angstrom": {"H211": 0.748}}, {"atom": "Hf83", "bonds_angstrom": {"O115": 1.992, "O160": 2.092, "O184": 2.098, "O135": 2.106, "O102": 2.145, "O114": 2.274}}, {"atom": "O114", "bonds_angstrom": {"Hf54": 2.026, "Hf78": 2.05, "Hf83": 2.274}, "bond_angles_degrees": [95.3, 112.4, 116.2]}]}, "run_times": ["r²SCAN relaxation (210 atoms): 117 s on 16 vCPUs (AMD EPYC).", "r²SCAN single point with a search for lower states in the DFT code (210 atoms): 329 s on 32 vCPUs (AMD EPYC).", "sketches of the reaction's routes from a model of springs: 5 s on 2 vCPUs (AMD EPYC).", "searches for saddles and their ends with a learned potential, and not DFT (212 atoms): 21 s on one shared H100.", "r²SCAN single point, 2 runs (212 atoms): 106 to 116 s each on 16 vCPUs (Intel Xeon).", "r²SCAN relaxation of a reaction's end in the DFT code, 4 runs (212 atoms): 269 to 1,105 s each on 16 vCPUs (Intel Xeon).", "search of the reaction's routes with the learned potential PET-MAD (212 atoms): 399 s on 16 vCPUs (AMD EPYC)."]}